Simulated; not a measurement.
{"material": "P4₂/mnm SnO₂(110) on Fm-3m Mg₂Si(110)", "family": "junctions of semiconductors and insulators", "design": {"substrate": "Mg2Si", "film": "SnO2", "fit": 1}, "method": "One abrupt interface between two stoichiometric slabs in vacuum, at 0 K, with the film strained to the substrate. Indices are on the axes of each space group's standard setting. Each crystal was relaxed beforehand in r²SCAN+rVV10 in VASP. The learned potential PET-MAD ranked its faces and endings, and with D3 chose the arrangement, and but for magnetic metals and some other magnets set the film's thinning and inner displacements and each slab's far face, which DFT holds as they are. r²SCAN+rVV10 in our DFT code (PAW, 480 eV, dipole correction) relaxed up to 6 Å on each side of the interface, and the same atoms of each slab alone, for up to three pairs of endings. The values are those of the pair with the highest work of separation less the cost of its two cuts, which is the potential's less what the bare slabs gain in DFT. Band edges are those of the unstrained bulk crystals in HSE06, plus any spin–orbit shift from r²SCAN in VASP, lined up by the atoms' potentials in each slab's middle, and followed to the interface along any field there.", "check_against_measurements": {"summary": "The valence offsets were compared with published measurements on 103 pairs, whatever face was measured, and the conduction offsets on 40, many of them derived from measured gaps. They were 0.91 and 0.93 eV off (root mean square). Half of the valence offsets were within 0.38 eV, but 19 missed by over 1 eV, and the worst by 3.9 eV. Sorted afterwards, those with a face that is said to be made neutral by a partly filled plane, or with a warning of a field, did no better than predicting no change, and those with a gap of over 6 eV were about 1.2 eV off. The work and the dipole are unchecked. About a fifth of the library was added after this comparison: most of its magnets, ordered alloys and semimetals, every crystal of over 24 atoms, and those with Pr, Nd or a noble gas.", "properties": {"valence offset": {"bar": "missed, with a mean error in a change of 0.92 eV, against a bar of 0.35 and 1.76 for predicting no change", "least_change_taken_as_resolved": "0.95 eV"}, "conduction offset": {"bar": "missed, with a mean error in a change of 0.70 eV, against a bar of 0.35 and 1.42 for predicting no change", "least_change_taken_as_resolved": "0.95 eV"}}}, "known_limit": "Our DFT code often warns that a k-mesh, which is shifted off Γ, lacks the crystal's symmetry. For 107 bulk crystals with that warning, the HSE06 gaps were within 0.1 eV of VASP's. Its effect on the slabs is untested.", "warnings": ["Nothing tests how far the two crystals would react in time, or whether this interface could be grown. Other faces, endings or oxygen contents can give very different values."], "caution": "Some of these results are doubtful; see the notes after them.", "substrate": {"formula": "Mg2Si", "space_group": "Fm-3m", "lattice_lengths_A": [6.322, 6.322, 6.322], "face": "(110)", "cells_in_the_ending": 1, "outer_planes_before_relaxing": "Mg₂Si, Mg₂Si at 2.2 Å", "on_the_relaxed_bare_face": "each element's outermost atom lies at a depth of 0.0 Å for Si and 0.1 Å for Mg", "hse06_gap_eV": 0.54, "r2scan_rvv10_gap_without_spin_orbit_coupling_eV": 0.4, "spin_orbit_coupling_included": false, "bare_ionisation_energy_eV": 4.21, "bare_electron_affinity_eV": 3.67}, "film": {"formula": "SnO2", "space_group": "P4_2/mnm", "lattice_lengths_A": [4.752, 4.752, 3.205], "face": "(110)", "cells_in_the_ending": 1, "outer_planes_before_relaxing": "O, Sn₂O₂ at 1.3 Å, O at 2.6 Å", "on_the_relaxed_bare_face": "each element's outermost atom lies at a depth of 0.0 Å for O and 1.2 Å for Sn", "note": "The lattice lengths are the unstrained crystal's, and the bare levels the strained film's.", "hse06_gap_eV": 2.85, "r2scan_rvv10_gap_without_spin_orbit_coupling_eV": 1.75, "spin_orbit_coupling_included": true, "bare_ionisation_energy_eV": 9.21, "bare_electron_affinity_eV": 6.35}, "fit": "4 cells of SnO₂(110) on 3 of Mg₂Si(110), with [001] along [001], in 84.8 Å² and 234 atoms; the film is strained by −0.2% and −1.4% in the plane and +0.7% along its normal", "values": {"valence_offset_eV": -3.52, "conduction_offset_eV": -1.2, "work_of_separation_J_per_m2": 1.75, "shortest_distance_across_A": 1.79, "interface_dipole_eV": 1.48, "alignment": "a broken gap (type III), with the lower conduction edge in SnO₂ and the higher valence edge in Mg₂Si"}, "standard_errors": {"valence_offset_eV": 0.2, "conduction_offset_eV": 0.2, "interface_dipole_eV": 0.2}, "definitions": {"valence_offset_eV": "The film's valence edge less the substrate's.", "conduction_offset_eV": "The film's conduction edge less the substrate's.", "work_of_separation_J_per_m2": "The energy to part the interface into two relaxed slabs, with the film still strained.", "shortest_distance_across_A": "The shortest distance between an atom of the substrate and one of the film.", "interface_dipole_eV": "How far joining raises the film's levels against the substrate's, from where a common vacuum level puts them.", "standard_errors": "Rough allowances for tied endings, a field in a slab, charge in r²SCAN's bands or a semimetal's gap on the k-mesh. They aren't statistical, and leave out the method's own error."}, "search": ["the learned potential PET-MAD, with D3's dispersion, relaxed 32 placings, and has a work of separation of 1.81 J/m² for this one", "Mg₂Si ends, before relaxing and in one cell of its face, in Mg₂Si, Mg₂Si at 2.2 Å", "SnO₂ ends, before relaxing and in one cell of its face, in O, Sn₂O₂ at 1.3 Å, O at 2.6 Å"], "other_endings": [], "bonding": "shortest distance across 1.79 Å (O–Si, the film's atom first); contacts within 1.17 times their covalent radii and 0.7 Å of both atoms' shortest: O–Si 2.4 per nm² at 1.79–1.82 Å, O–Mg 14.2 per nm² at 2.15–2.36 Å, Sn–Si 1.2 per nm² at 2.67 Å, Sn–Mg 4.7 per nm² at 2.83–2.92 Å", "structure": {"cell_A": [[0.0, 6.322, 0.0], [-13.411, 0.0, 0.0], [0.0, 0.0, 56.0]], "symbols": "Mg Mg Si Mg Mg Si Mg Mg Si Mg Mg Si Mg Mg Si Mg Mg Si Mg Mg Si Mg Mg Si Mg Mg Si Mg Mg Si Mg Mg Si Mg Mg Si Mg Mg Si Mg Mg Si Mg Mg Si Mg Mg Si Mg Mg Si Mg Mg Si Mg Mg Si Mg Mg Si Mg Mg Si Mg Mg Si Mg Mg Si Mg Mg Si Mg Mg Si Mg Mg Si Mg Mg Si Mg Mg Si Mg Mg Si Mg Mg Si O Sn Sn O O O O Sn Sn O O O O Sn Sn O O O O Sn Sn O O O O Sn Sn O O O O Sn Sn O O O O Sn Sn O O O O Sn Sn O O O O Sn Sn O O O O Sn Sn O O O O Sn Sn O O O O Sn Sn O O O O Sn Sn O O O O Sn Sn O O O O Sn Sn O O O O Sn Sn O O O O Sn Sn O O O O Sn Sn O O O O Sn Sn O O O O Sn Sn O O O O Sn Sn O O O O Sn Sn O O O O Sn Sn O O O O Sn Sn O O O", "substrate_atoms": 90, "positions_from_the_learned_potential_A": [[-8.94, 4.61, 7.64], [-8.94, 1.7, 7.64], [-6.71, 3.16, 7.52], [-6.7, 1.61, 9.76], [-6.7, 4.72, 9.76], [-8.94, 0.0, 9.74], [-8.94, 4.74, 12.01], [-8.94, 1.58, 12.01], [-6.71, 3.16, 12.01], [-6.71, 1.58, 14.25], [-6.71, 4.74, 14.25], [-8.94, 0.0, 14.25], [-8.94, 4.74, 16.48], [-8.94, 1.58, 16.48], [-6.71, 3.16, 16.48], [-6.71, 1.58, 18.72], [-6.71, 4.74, 18.72], [-8.94, 0.0, 18.72], [-8.94, 4.74, 20.95], [-8.94, 1.58, 20.95], [-6.71, 3.16, 20.95], [-6.69, 1.57, 23.18], [-6.69, 4.75, 23.18], [-8.93, 0.01, 23.16], [-8.98, 4.73, 25.36], [-9.0, 1.64, 25.36], [-6.69, 3.16, 25.34], [-6.74, 1.61, 27.51], [-6.79, 4.68, 27.54], [-9.06, 0.05, 27.43], [-4.47, 4.61, 7.64], [-4.47, 1.7, 7.64], [-2.24, 3.16, 7.52], [-2.23, 1.61, 9.76], [-2.23, 4.72, 9.76], [-4.47, 0.0, 9.74], [-4.47, 4.74, 12.01], [-4.47, 1.58, 12.01], [-2.24, 3.16, 12.01], [-2.24, 1.58, 14.25], [-2.24, 4.74, 14.25], [-4.47, 0.0, 14.25], [-4.47, 4.74, 16.48], [-4.47, 1.58, 16.48], [-2.24, 3.16, 16.48], [-2.24, 1.58, 18.72], [-2.24, 4.74, 18.72], [-4.47, 0.0, 18.72], [-4.47, 4.74, 20.95], [-4.47, 1.58, 20.95], [-2.24, 3.16, 20.95], [-2.26, 1.57, 23.18], [-2.26, 4.73, 23.19], [-4.47, 6.31, 23.21], [-4.43, 4.71, 25.49], [-4.42, 1.57, 25.48], [-2.23, 3.13, 25.41], [-2.09, 1.64, 27.76], [-2.11, 4.61, 27.74], [-4.32, 6.28, 27.76], [-0.0, 4.61, 7.64], [-0.0, 1.7, 7.64], [-11.18, 3.16, 7.52], [-11.17, 1.61, 9.76], [-11.17, 4.72, 9.76], [-13.41, 0.0, 9.74], [0.0, 4.74, 12.01], [0.0, 1.58, 12.01], [-11.18, 3.16, 12.01], [-11.18, 1.58, 14.25], [-11.18, 4.74, 14.25], [0.0, 0.0, 14.25], [0.0, 4.74, 16.48], [0.0, 1.58, 16.48], [-11.18, 3.16, 16.48], [-11.18, 1.58, 18.72], [-11.18, 4.74, 18.72], [0.0, 0.0, 18.72], [0.0, 4.74, 20.95], [0.0, 1.58, 20.95], [-11.18, 3.16, 20.95], [-11.17, 1.57, 23.16], [-11.17, 4.76, 23.17], [-0.02, 6.32, 23.14], [-13.39, 4.65, 25.27], [-13.37, 1.64, 25.27], [-11.17, 3.18, 25.38], [-11.47, 1.73, 27.7], [-11.28, 4.86, 27.58], [-0.17, 6.29, 27.21], [-2.83, 3.08, 48.48], [-6.18, 3.09, 47.02], [-2.82, 4.66, 47.3], [-7.42, 4.67, 47.29], [-4.93, 4.67, 47.28], [-2.82, 3.08, 45.84], [-6.18, 3.08, 45.02], [-9.53, 3.08, 43.79], [-6.18, 4.66, 43.69], [-4.14, 4.66, 43.74], [-8.21, 4.66, 43.73], [-6.17, 3.08, 42.43], [-9.53, 3.09, 41.68], [-6.17, 3.09, 40.36], [-9.53, 4.67, 40.36], [-7.48, 4.66, 40.36], [-4.87, 4.67, 40.36], [-9.53, 3.08, 39.04], [-6.18, 3.09, 38.3], [-9.53, 3.09, 36.98], [-6.17, 4.67, 36.98], [-4.12, 4.66, 36.98], [-8.22, 4.67, 36.98], [-6.17, 3.08, 35.66], [-9.53, 3.09, 34.92], [-6.18, 3.09, 33.69], [-9.53, 4.69, 33.64], [-7.5, 4.67, 33.61], [-4.88, 4.67, 33.53], [-9.59, 3.09, 32.33], [-6.36, 3.09, 31.66], [-9.55, 3.1, 30.39], [-6.21, 4.64, 30.42], [-4.25, 4.71, 30.65], [-8.22, 4.59, 30.09], [-6.23, 3.1, 28.91], [-9.53, 3.08, 48.48], [-12.88, 3.09, 47.02], [-9.53, 4.66, 47.3], [-0.72, 4.67, 47.29], [-11.64, 4.67, 47.28], [-9.52, 3.08, 45.84], [-12.89, 3.08, 45.02], [-2.82, 3.08, 43.79], [-12.88, 4.66, 43.69], [-10.84, 4.66, 43.74], [-1.51, 4.66, 43.73], [-12.88, 3.08, 42.43], [-2.82, 3.09, 41.68], [-12.88, 3.09, 40.36], [-2.82, 4.67, 40.36], [-0.77, 4.66, 40.36], [-11.58, 4.67, 40.36], [-2.82, 3.08, 39.04], [-12.88, 3.09, 38.3], [-2.82, 3.09, 36.98], [-12.88, 4.67, 36.98], [-10.83, 4.66, 36.98], [-1.52, 4.67, 36.98], [-12.88, 3.08, 35.66], [-2.82, 3.09, 34.92], [-12.88, 3.08, 33.65], [-2.81, 4.65, 33.59], [-0.75, 4.66, 33.56], [-11.57, 4.67, 33.54], [-2.7, 3.09, 32.2], [-12.87, 3.09, 31.53], [-3.04, 3.09, 30.08], [-12.94, 4.61, 30.19], [-10.84, 4.57, 29.77], [-1.5, 4.83, 29.82], [-12.83, 3.0, 28.8], [-2.83, 6.25, 48.48], [-6.18, 6.25, 47.02], [-2.82, 1.5, 47.3], [-7.42, 1.51, 47.29], [-4.93, 1.51, 47.28], [-2.82, 6.24, 45.84], [-6.18, 6.25, 45.02], [-9.53, 6.25, 43.79], [-6.18, 1.5, 43.69], [-4.14, 1.5, 43.74], [-8.21, 1.5, 43.73], [-6.17, 6.25, 42.43], [-9.53, 6.25, 41.68], [-6.17, 6.25, 40.36], [-9.53, 1.5, 40.36], [-7.48, 1.5, 40.36], [-4.87, 1.51, 40.36], [-9.53, 6.25, 39.04], [-6.18, 6.25, 38.3], [-9.53, 6.25, 36.98], [-6.17, 1.5, 36.98], [-4.12, 1.5, 36.98], [-8.22, 1.51, 36.98], [-6.17, 6.25, 35.66], [-9.53, 6.25, 34.92], [-6.19, 6.25, 33.66], [-9.53, 1.48, 33.63], [-7.5, 1.5, 33.61], [-4.88, 1.5, 33.54], [-9.57, 6.24, 32.14], [-6.46, 6.25, 31.58], [-9.47, 6.27, 30.05], [-6.21, 1.54, 30.42], [-4.26, 1.47, 30.65], [-8.22, 1.61, 30.15], [-5.96, 6.26, 28.82], [-9.53, 6.25, 48.48], [-12.88, 6.25, 47.02], [-9.53, 1.5, 47.3], [-0.72, 1.51, 47.29], [-11.64, 1.51, 47.28], [-9.52, 6.24, 45.84], [-12.89, 6.25, 45.02], [-2.82, 6.25, 43.79], [-12.88, 1.5, 43.69], [-10.84, 1.5, 43.74], [-1.51, 1.5, 43.73], [-12.88, 6.25, 42.43], [-2.82, 6.25, 41.68], [-12.88, 6.25, 40.36], [-2.82, 1.5, 40.36], [-0.77, 1.5, 40.36], [-11.58, 1.51, 40.36], [-2.82, 6.25, 39.04], [-12.88, 6.25, 38.3], [-2.82, 6.25, 36.98], [-12.88, 1.5, 36.98], [-10.83, 1.5, 36.98], [-1.52, 1.51, 36.98], [-12.88, 6.25, 35.66], [-2.82, 6.25, 34.92], [-12.88, 6.24, 33.63], [-2.81, 1.51, 33.59], [-0.74, 1.5, 33.53], [-11.57, 1.49, 33.52], [-2.66, 6.24, 32.27], [-12.79, 6.2, 31.46], [-2.97, 6.25, 30.27], [-12.96, 1.51, 30.29], [-10.85, 1.6, 29.87], [-1.51, 1.34, 29.87], [-12.62, 6.24, 28.73]], "relaxed_positions_A": [[-8.94, 4.61, 7.64], [-8.94, 1.7, 7.64], [-6.71, 3.16, 7.52], [-6.7, 1.61, 9.76], [-6.7, 4.72, 9.76], [-8.94, 0.0, 9.74], [-8.94, 4.74, 12.01], [-8.94, 1.58, 12.01], [-6.71, 3.16, 12.01], [-6.71, 1.58, 14.25], [-6.71, 4.74, 14.25], [-8.94, 0.0, 14.25], [-8.94, 4.74, 16.48], [-8.94, 1.58, 16.48], [-6.71, 3.16, 16.48], [-6.71, 1.58, 18.72], [-6.71, 4.74, 18.72], [-8.94, 0.0, 18.72], [-8.94, 4.74, 20.95], [-8.94, 1.58, 20.95], [-6.71, 3.16, 20.95], [-6.72, 1.58, 23.23], [-6.72, 4.72, 23.23], [-8.94, -0.01, 23.17], [-9.05, 4.69, 25.37], [-9.05, 1.61, 25.37], [-6.77, 3.15, 25.53], [-7.22, 1.63, 27.85], [-7.22, 4.65, 27.85], [-9.3, -0.02, 27.4], [-4.47, 4.61, 7.64], [-4.47, 1.7, 7.64], [-2.24, 3.16, 7.52], [-2.23, 1.61, 9.76], [-2.23, 4.72, 9.76], [-4.47, 0.0, 9.74], [-4.47, 4.74, 12.01], [-4.47, 1.58, 12.01], [-2.24, 3.16, 12.01], [-2.24, 1.58, 14.25], [-2.24, 4.74, 14.25], [-4.47, 0.0, 14.25], [-4.47, 4.74, 16.48], [-4.47, 1.58, 16.48], [-2.24, 3.16, 16.48], [-2.24, 1.58, 18.72], [-2.24, 4.74, 18.72], [-4.47, 0.0, 18.72], [-4.47, 4.74, 20.95], [-4.47, 1.58, 20.95], [-2.24, 3.16, 20.95], [-2.29, 1.56, 23.19], [-2.29, 4.74, 23.2], [-4.52, 6.31, 23.26], [-4.5, 4.69, 25.55], [-4.5, 1.59, 25.56], [-2.27, 3.14, 25.38], [-2.15, 1.65, 27.67], [-2.14, 4.6, 27.67], [-4.29, 6.29, 27.8], [-0.0, 4.61, 7.64], [-0.0, 1.7, 7.64], [-11.18, 3.16, 7.52], [-11.17, 1.61, 9.76], [-11.17, 4.72, 9.76], [-13.41, 0.0, 9.74], [0.0, 4.74, 12.01], [0.0, 1.58, 12.01], [-11.18, 3.16, 12.01], [-11.18, 1.58, 14.25], [-11.18, 4.74, 14.25], [0.0, 0.0, 14.25], [0.0, 4.74, 16.48], [0.0, 1.58, 16.48], [-11.18, 3.16, 16.48], [-11.18, 1.58, 18.72], [-11.18, 4.74, 18.72], [0.0, 0.0, 18.72], [0.0, 4.74, 20.95], [0.0, 1.58, 20.95], [-11.18, 3.16, 20.95], [-11.19, 1.56, 23.16], [-11.19, 4.75, 23.16], [-0.04, 6.31, 23.14], [-13.4, 4.65, 25.28], [-13.4, 1.64, 25.29], [-11.22, 3.15, 25.35], [-11.37, 1.66, 27.7], [-11.35, 4.62, 27.73], [-0.21, 6.3, 27.26], [-2.73, 3.11, 48.45], [-6.08, 3.11, 46.99], [-2.72, 4.69, 47.27], [-7.32, 4.69, 47.26], [-4.83, 4.69, 47.25], [-2.72, 3.11, 45.81], [-6.08, 3.11, 44.99], [-9.43, 3.11, 43.76], [-6.08, 4.69, 43.66], [-4.04, 4.69, 43.71], [-8.12, 4.69, 43.7], [-6.08, 3.11, 42.4], [-9.43, 3.11, 41.65], [-6.08, 3.11, 40.33], [-9.43, 4.69, 40.33], [-7.38, 4.68, 40.33], [-4.77, 4.7, 40.33], [-9.43, 3.11, 39.01], [-6.08, 3.11, 38.27], [-9.43, 3.11, 36.95], [-6.07, 4.69, 36.95], [-4.03, 4.68, 36.95], [-8.12, 4.7, 36.95], [-6.08, 3.11, 35.63], [-9.43, 3.11, 34.89], [-6.08, 3.11, 33.66], [-9.42, 4.68, 33.52], [-7.38, 4.69, 33.62], [-4.76, 4.69, 33.56], [-9.39, 3.11, 32.13], [-6.26, 3.11, 31.66], [-9.48, 3.11, 29.92], [-6.06, 4.66, 30.43], [-4.11, 4.69, 30.65], [-7.98, 4.79, 29.93], [-6.14, 3.12, 28.95], [-9.43, 3.11, 48.45], [-12.78, 3.11, 46.99], [-9.43, 4.69, 47.27], [-0.62, 4.69, 47.26], [-11.54, 4.69, 47.25], [-9.43, 3.11, 45.81], [-12.79, 3.11, 44.99], [-2.73, 3.11, 43.76], [-12.78, 4.69, 43.66], [-10.75, 4.69, 43.71], [-1.41, 4.69, 43.7], [-12.78, 3.11, 42.4], [-2.73, 3.11, 41.65], [-12.78, 3.11, 40.33], [-2.72, 4.69, 40.33], [-0.67, 4.68, 40.33], [-11.48, 4.7, 40.33], [-2.72, 3.11, 39.01], [-12.78, 3.11, 38.27], [-2.72, 3.11, 36.95], [-12.78, 4.69, 36.95], [-10.73, 4.68, 36.95], [-1.42, 4.7, 36.95], [-12.78, 3.11, 35.63], [-2.73, 3.11, 34.89], [-12.79, 3.11, 33.61], [-2.71, 4.68, 33.55], [-0.66, 4.69, 33.62], [-11.47, 4.69, 33.49], [-2.58, 3.11, 32.2], [-12.94, 3.11, 31.55], [-2.88, 3.11, 30.07], [-12.86, 4.68, 30.29], [-10.86, 4.78, 30.13], [-1.42, 4.79, 29.86], [-12.57, 3.11, 28.84], [-2.73, 6.27, 48.45], [-6.08, 6.27, 46.99], [-2.72, 1.53, 47.27], [-7.32, 1.53, 47.26], [-4.83, 1.53, 47.25], [-2.72, 6.27, 45.81], [-6.08, 6.27, 44.99], [-9.43, 6.27, 43.76], [-6.08, 1.53, 43.66], [-4.04, 1.53, 43.71], [-8.12, 1.53, 43.7], [-6.08, 6.27, 42.4], [-9.43, 6.27, 41.65], [-6.08, 6.27, 40.33], [-9.43, 1.53, 40.33], [-7.38, 1.52, 40.33], [-4.77, 1.54, 40.33], [-9.43, 6.27, 39.01], [-6.08, 6.27, 38.27], [-9.43, 6.27, 36.95], [-6.07, 1.53, 36.95], [-4.03, 1.52, 36.95], [-8.12, 1.54, 36.95], [-6.08, 6.27, 35.63], [-9.43, 6.27, 34.89], [-6.08, 6.27, 33.64], [-9.42, 1.54, 33.52], [-7.38, 1.53, 33.62], [-4.76, 1.53, 33.56], [-9.37, 6.27, 32.17], [-6.22, 6.27, 31.6], [-9.44, 6.28, 30.07], [-6.06, 1.56, 30.43], [-4.11, 1.53, 30.65], [-7.98, 1.45, 29.94], [-5.85, 6.28, 28.74], [-9.43, 6.27, 48.45], [-12.78, 6.27, 46.99], [-9.43, 1.53, 47.27], [-0.62, 1.53, 47.26], [-11.54, 1.53, 47.25], [-9.43, 6.27, 45.81], [-12.79, 6.27, 44.99], [-2.73, 6.27, 43.76], [-12.78, 1.53, 43.66], [-10.75, 1.53, 43.71], [-1.41, 1.53, 43.7], [-12.78, 6.27, 42.4], [-2.73, 6.27, 41.65], [-12.78, 6.27, 40.33], [-2.72, 1.53, 40.33], [-0.67, 1.52, 40.33], [-11.48, 1.54, 40.33], [-2.72, 6.27, 39.01], [-12.78, 6.27, 38.27], [-2.72, 6.27, 36.95], [-12.78, 1.53, 36.95], [-10.73, 1.52, 36.95], [-1.42, 1.54, 36.95], [-12.78, 6.27, 35.63], [-2.73, 6.27, 34.89], [-12.78, 6.27, 33.6], [-2.71, 1.54, 33.55], [-0.66, 1.53, 33.62], [-11.47, 1.53, 33.49], [-2.58, 6.27, 32.24], [-12.93, 6.27, 31.53], [-2.87, 6.28, 30.2], [-12.86, 1.54, 30.29], [-10.85, 1.46, 30.17], [-1.42, 1.44, 29.88], [-12.62, 6.28, 28.74]], "largest_force_eV_per_A": 0.036}, "notes_on_the_results": {"warnings": ["The slab of SnO₂ carries a field, by which its levels are put 0.29 eV lower at the interface than in its middle. The values are less sure for that.", "In r²SCAN's narrower gaps the two crystals' bands overlap, so charge that passes between them may make the offsets too small."]}, "run_times": ["structure search with the learned potential PET-MAD and D3 (234 atoms): 690 s on 16 vCPUs (AMD EPYC).", "r²SCAN+rVV10 potentials and edges of a bulk crystal in our DFT code, 2 runs (3 to 6 atoms): 5 to 6 s each on 16 vCPUs (AMD EPYC, Intel Xeon).", "HSE06 band edges of a bulk crystal in our DFT code, 2 runs (3 to 6 atoms): 5 to 7 s each on 16 vCPUs (AMD EPYC).", "r²SCAN+rVV10 relaxation of a slab in our DFT code, 3 runs (90 to 234 atoms): 64 to 1,220 s each on 16 vCPUs (AMD EPYC).", "r²SCAN+rVV10 single point of a slab in our DFT code, 3 runs (90 to 234 atoms): 60 to 359 s each on 16 vCPUs (AMD EPYC, Intel Xeon)."]}